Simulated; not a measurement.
{"material": "amorphous Si₆₃Y₁₉Mg₁₈ oxynitride with 36% N", "family": "silicate, aluminate and oxynitride glasses", "design": {"Al": 0, "Mg": 18, "Sr": 0, "La": 0, "Y": 19, "Sc": 0, "Ta": 0, "Ti": 0, "nitrogen": 36}, "nominal_atomic_percent": {"Si": 25.59, "Y": 7.72, "Mg": 7.31, "O": 38.0, "N": 21.38}, "method": "One small cell of this glass, which a learned potential quenched from the melt. r²SCAN in the DFT code relaxed the atoms without spin, in a cell whose volume the potential had set, and HSE06 was run on the result. A gap lies between a cell's highest filled and lowest empty levels at Γ, so tail and defect states count. The formation energy is from the elements' crystals and O₂ and N₂ molecules, with no correction. The quench is many orders of magnitude faster than any real melt's, and the glass has no hydrogen or pores, so a deposited film may be denser or lighter. This composition may crystallise, unmix or lose nitrogen when it is really melted.", "check_against_measurements": "None of these values has been checked against measurements.", "atoms_in_the_cell": {"Mg": 6, "N": 18, "O": 30, "Si": 21, "Y": 6}, "shows_crystalline_order": false, "formation_energy_ev_per_atom": -2.334, "r2scan_gap_ev": 3.2, "hse06_gap_ev": 4.066, "relaxation": {"converged": true, "steps": 5, "energy_change_ev": -0.151, "largest_force_left_ev_per_angstrom": 0.055}, "structure_from_the_learned_potential": {"cubic_cell_side_angstrom": 10.04, "positions_angstrom": {"Mg": [[7.836, 5.126, 8.508], [2.546, 9.323, 0.158], [3.58, 2.738, 1.207], [5.559, 7.043, 9.838], [6.484, 8.298, 2.448], [4.019, 0.249, 3.763]], "N": [[5.277, 3.946, 6.403], [5.106, 9.057, 6.287], [4.577, 4.372, 0.658], [9.494, 4.179, 3.067], [7.895, 1.98, 2.996], [2.299, 6.959, 2.924], [3.271, 10.02, 8.296], [5.771, 9.001, 9.134], [5.21, 6.279, 5.8], [4.548, 4.635, 3.635], [5.821, 1.293, 7.377], [0.783, 1.562, 8.126], [8.588, 8.365, 9.255], [0.226, 7.201, 4.694], [6.792, 4.413, 1.864], [6.955, 3.369, 9.164], [9.714, 7.478, 1.911], [5.524, 1.889, 1.245]], "O": [[2.744, 7.64, 5.535], [1.909, 7.461, 0.234], [7.687, 7.933, 3.923], [8.331, 2.308, 7.009], [9.574, 9.581, 3.96], [2.074, 0.678, 4.266], [5.97, 5.863, 8.401], [0.444, 2.489, 5.495], [0.076, 2.969, 0.607], [3.224, 2.417, 7.021], [2.489, 2.235, 9.69], [1.264, 5.238, 1.129], [8.485, 6.448, 7.067], [6.005, 0.089, 3.328], [7.243, 4.484, 4.506], [4.539, 1.825, 4.935], [8.784, 9.12, 6.597], [7.155, 7.171, 0.977], [4.846, 6.761, 1.795], [0.064, 4.213, 7.433], [7.346, 9.822, 1.272], [3.378, 5.626, 7.861], [4.583, 8.112, 3.902], [7.882, 0.815, 9.026], [1.748, 5.111, 5.04], [3.61, 9.165, 1.842], [0.669, 7.729, 7.585], [1.866, 3.027, 2.47], [0.947, 0.503, 0.816], [9.245, 5.887, 9.721]], "Si": [[9.274, 7.989, 3.556], [1.809, 6.643, 4.542], [4.879, 5.421, 7.305], [4.948, 9.759, 7.855], [5.604, 4.823, 4.925], [7.191, 2.028, 8.213], [7.314, 9.474, 9.656], [4.449, 7.74, 5.529], [6.051, 3.411, 0.561], [8.686, 7.185, 0.488], [9.959, 2.62, 7.035], [7.832, 3.706, 3.017], [5.146, 5.027, 2.108], [1.243, 6.837, 1.575], [0.841, 1.766, 9.874], [9.054, 7.874, 7.652], [3.737, 7.733, 2.544], [6.676, 1.091, 2.176], [0.593, 3.957, 1.864], [2.563, 1.474, 8.17], [4.825, 2.328, 6.447]], "Y": [[0.211, 1.313, 3.001], [7.121, 9.811, 5.313], [2.588, 3.076, 4.67], [9.421, 5.131, 5.369], [1.383, 5.911, 8.622], [0.948, 9.293, 5.844]]}}, "structure_relaxed_by_dft": {"cubic_cell_side_angstrom": 10.04, "positions_angstrom": {"Mg": [[7.852, 5.136, 8.536], [2.516, 9.335, 0.166], [3.602, 2.763, 1.221], [5.587, 7.026, 9.829], [6.494, 8.268, 2.411], [4.029, 0.23, 3.837]], "N": [[5.274, 3.954, 6.4], [5.071, 9.072, 6.264], [4.582, 4.388, 0.636], [9.489, 4.158, 3.094], [7.881, 1.977, 2.962], [2.298, 6.952, 2.921], [3.276, 0.004, 8.305], [5.788, 9.001, 9.113], [5.225, 6.282, 5.782], [4.53, 4.604, 3.617], [5.815, 1.296, 7.393], [0.782, 1.593, 8.153], [8.584, 8.357, 9.25], [0.227, 7.207, 4.681], [6.78, 4.405, 1.869], [6.98, 3.382, 9.169], [9.717, 7.47, 1.904], [5.524, 1.907, 1.235]], "O": [[2.739, 7.609, 5.522], [1.913, 7.454, 0.239], [7.695, 7.903, 3.891], [8.329, 2.332, 7.014], [9.573, 9.569, 3.936], [2.078, 0.674, 4.295], [6.001, 5.885, 8.375], [0.451, 2.487, 5.522], [0.058, 2.97, 0.649], [3.231, 2.456, 7.05], [2.482, 2.217, 9.727], [1.28, 5.226, 1.161], [8.497, 6.452, 7.07], [6.005, 0.071, 3.322], [7.233, 4.472, 4.498], [4.523, 1.844, 4.949], [8.795, 9.12, 6.583], [7.182, 7.113, 0.979], [4.86, 6.787, 1.788], [0.067, 4.226, 7.442], [7.348, 9.804, 1.264], [3.393, 5.646, 7.83], [4.568, 8.109, 3.896], [7.887, 0.832, 9.028], [1.706, 5.099, 5.053], [3.581, 9.17, 1.843], [0.677, 7.734, 7.587], [1.861, 3.02, 2.499], [0.909, 0.507, 0.843], [9.292, 5.899, 9.718]], "Si": [[9.279, 7.983, 3.528], [1.805, 6.619, 4.532], [4.906, 5.436, 7.294], [4.954, 9.768, 7.855], [5.589, 4.814, 4.91], [7.192, 2.045, 8.223], [7.323, 9.486, 9.64], [4.444, 7.728, 5.511], [6.059, 3.428, 0.553], [8.702, 7.179, 0.472], [9.953, 2.634, 7.051], [7.82, 3.703, 3.015], [5.143, 5.018, 2.094], [1.241, 6.829, 1.575], [0.836, 1.782, 9.904], [9.064, 7.883, 7.653], [3.733, 7.733, 2.53], [6.657, 1.076, 2.154], [0.591, 3.959, 1.898], [2.565, 1.499, 8.184], [4.833, 2.335, 6.457]], "Y": [[0.16, 1.329, 2.998], [7.109, 9.772, 5.29], [2.593, 3.07, 4.675], [9.383, 5.153, 5.392], [1.398, 5.896, 8.604], [0.948, 9.265, 5.795]]}}, "run_times": ["a learned potential's quench at 7 K/ps in LAMMPS, 4 melts to a run, 4 runs (399 to 401 atoms): 4,289 to 5,832 s each on 4 vCPUs (AMD EPYC).", "a learned potential's quench of 6 small cells in LAMMPS (81 atoms): 227 s on 4 vCPUs (Intel Xeon).", "r²SCAN relaxation, 6 runs (79 to 81 atoms): 38 to 175 s each on 16 vCPUs (Intel Xeon).", "r²SCAN single point, 6 runs (79 to 81 atoms): 6 to 12 s each on 16 vCPUs (AMD EPYC, Intel Xeon).", "HSE06 single point, 6 runs (79 to 81 atoms): 14 to 34 s each on 16 vCPUs (AMD EPYC, Intel Xeon)."]}